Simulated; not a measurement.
{"property": "local vibrational modes of a defect", "host": "zinc-blende GaP", "formula": "GaP", "defect": "Mg on a site of Ga paired with Si on a site of Ga", "symbol": "Mg_Ga–Si_Ga", "charge": "0", "space_group_of_the_host": "F-43m", "series": ["Local modes of Si on a site of Ga paired with another defect, in zinc-blende GaP", "Local modes of Mg_Ga–Si_Ga in zinc-blende GaP, by charge", "Local modes of Mg_Ga–Si_Ga(0) across hosts"], "method": "Every value is calculated by DFT, and not measured, in the plane-wave PAW program VASP 6.6.1, and is in the meta-GGA r²SCAN unless it's under another method's name. The cell has 64 sites, on the lattice of r²SCAN in our DFT code, with a shifted 2×2×2 k-mesh, a cutoff of 500 eV and the PAW files Ga_d_GW, Mg, P_GW and Si. Each run began with a rough one in PBEsol. The form and spin that it starts from were the lowest at this charge in HSE06, in a search of many sites, shapes and spins in our DFT code, on an earlier build, in which this charge is stable for some Fermi levels. That leaves out states whose carrier spreads into the host's bands. Such a search misses a lower form in about 4% of cases. r²SCAN relaxed that start, and moved the light atom (Si#1) by ±0.02 Å along three axes. The other force constants began as the perfect supercell's in r²SCAN, with guessed springs for new bonds. Those that a local mode needs were then calculated, by further moves along it, until at least 95% of it lay along calculated moves. That analysis is by our own code. To compare methods, r²SCAN, the screened hybrid HSE06 and the GGAs PBEsol and RPBE were each set to relax the defect in a cell of 64 sites with one k-point, and to move it there along the highest of those modes, up to three (only the highest of a degenerate set), allowing for a small change in their shape. All keep that one lattice. Each method's own would change its values. There is no dispersion term, spin–orbit coupling, temperature or zero-point expansion of the lattice.", "lab_check": "For modes of heavier atoms, r²SCAN passed a check against 45 measured lines in semiconductors, with none in an oxide. It found no mode for one. Its harmonic values of the rest were 2.0% off on average and 9% at worst, and its changes between defects in one host were 8% off, with the right sign in 269 of the 270 that were over 3%. HSE06 was about 2% off, and PBEsol and RPBE 3 to 4% too low. Over both H and heavier atoms, 45 isotope shifts were 4.6% off. Most of the measured lines were read in abstracts, reviews and tables, and no mode in a gap of the host's bands was among them.", "known_error": "No larger cell was tried in this host. In silicon, a cell of this size with this k-mesh mostly gave wavenumbers up to 3% lower than one of 216 sites, and another structure for H beside Pt or Ag. Harder PAW files at 950 eV changed 115 defects' modes by 0.5% on average and 7% at most. Moving every atom changed three defects' by at most 0.2%. A mode near a band's edge can count as local in one cell and not in another, and one can be missed if it's weakly localised, above all in a gap, or if it lies mostly on a displaced neighbour. Under 1,000 cm⁻¹ HSE06's values, which come from its forces, are now and then rough. ", "definitions": "A local mode here lies outside the perfect crystal's phonon bands (over 1% above their top, or in a gap and 2.5% clear of them), and has at least 30% of its kinetic energy on the light atoms and their neighbours. The defect's other atoms may have modes of their own, which are given apart, and only where they were calculated and lie over 2% above the bands. The point group is that of the atoms within about 3 Å of the defect, to 0.05 Å. Modes that it makes degenerate are given as one, at their mean, since the cell's shape and its k-points can split them, and can lower the point group too. Wavenumbers are harmonic unless they're called anharmonic, and are for each element's commonest isotope. Whether a mode shows in infrared absorption or Raman scattering isn't calculated. A light atom's force constants and own wavenumbers are with every other atom held, along its three principal axes, and aren't lines of a spectrum. Its quartiles are those of the wavenumbers among which its kinetic energy along that axis is shared once all atoms move. Inside the host's bands these are rough, since they rest mostly on the perfect crystal's force constants, and are no sharp lines. A small v is a vacancy.", "structure_in_r²SCAN": {"shape": "One Mg lies on a 4-fold site of Ga, with 4 P at 2.45 to 2.49 Å. One Si lies on a 4-fold site of Ga, with 4 P at 2.24 to 2.30 Å. Those two atoms are 3.88 Å apart.", "point_group": "Cs", "atoms_Å": {"Si#1": "0.000 0.000 0.000", "P#2": "-1.339 -1.272 1.272", "P#3": "-1.294 1.325 -1.325", "P#4": "1.341 -1.335 -1.301", "P#5": "1.341 1.301 1.335", "Mg#6": "0.030 -2.741 2.741", "Ga#7": "-2.700 -2.721 -0.018", "Ga#8": "-2.700 0.018 2.722"}, "largest_force_left_eV/Å": 0.004}, "electrons_in_r²SCAN": {"net_spin_μB": 0, "least_gap_within_one_spin_at_the_k_point_eV": 2.15, "energies_of_other_net_spins_above_it_unrelaxed_with_64_sites_and_one_k_point_eV": {"2 μB": 2.13}}, "top_of_the_host's_phonon_bands_in_r²SCAN": "398 cm⁻¹, from the force constants of a perfect cell of 216 sites. Those lack the long-range field of the longest longitudinal optical waves, which may lie higher, or in a gap. Without that field a gap among the optical bands can also close, and a mode in it then isn't listed.", "local_modes": [{"r²SCAN_wavenumber_cm⁻¹": 477, "degeneracy": 1, "lies": "20% above the host's phonon bands", "motion": "It mainly stretches P#2–Si#1.", "shares_of_its_kinetic_energy": {"Si#1": 0.57, "P#2": 0.3, "P#3": 0.07}, "moves_for_a_longest_of_1": {"Si#1": "0.41 0.64 -0.64", "P#2": "-0.41 -0.39 0.39", "P#3": "0.10 -0.22 0.22", "P#4": "-0.10 -0.02 0.13", "P#5": "-0.10 -0.12 0.02"}, "changes_of_bonds_with_those_moves": {"Si#1–P#2": 1.67, "Si#1–P#3": -0.82, "Si#1–P#4": -0.35, "Si#1–P#5": -0.35}, "direction_of_Si#1's_move": "11° from a ⟨111⟩ direction", "isotopes_in_r²SCAN": [{"change": "³⁰Si in place of ²⁸Si at Si#1", "wavenumber_cm⁻¹": 468, "shift_cm⁻¹": -9.1}], "by_method_with_64_sites_and_one_k_point_cm⁻¹": {"r²SCAN": 479, "HSE06": 487, "PBEsol": 470, "RPBE": 479}, "methods'_range_as_%_of_their_mean": 3.7}, {"r²SCAN_wavenumber_cm⁻¹": 458, "degeneracy": 1, "lies": "15% above the host's phonon bands", "shares_of_its_kinetic_energy": {"Si#1": 0.54, "P#3": 0.25, "P#4": 0.08, "P#5": 0.07, "P#2": 0.02}, "moves_for_a_longest_of_1": {"Si#1": "0.91 -0.30 0.28", "P#2": "-0.18 -0.05 0.06", "P#3": "-0.40 0.36 -0.36", "P#4": "-0.28 0.19 0.12", "P#5": "-0.27 -0.11 -0.18", "Mg#6": "0.07 0.00 0.00"}, "changes_of_bonds_with_those_moves": {"Si#1–P#2": 0.38, "Si#1–P#3": 1.5, "Si#1–P#4": -0.89, "Si#1–P#5": -0.85}, "direction_of_Si#1's_move": "24° from a ⟨100⟩ direction", "isotopes_in_r²SCAN": [{"change": "³⁰Si in place of ²⁸Si at Si#1", "wavenumber_cm⁻¹": 450, "shift_cm⁻¹": -8.2}], "by_method_with_64_sites_and_one_k_point_cm⁻¹": {"r²SCAN": 454, "HSE06": 464, "PBEsol": 444, "RPBE": 456}, "methods'_range_as_%_of_their_mean": 4.4}, {"r²SCAN_wavenumber_cm⁻¹": 446, "degeneracy": 1, "lies": "12% above the host's phonon bands", "shares_of_its_kinetic_energy": {"Si#1": 0.54, "P#5": 0.19, "P#4": 0.18}, "moves_for_a_longest_of_1": {"Si#1": "-0.01 -0.70 -0.71", "P#2": "0.00 0.12 0.12", "P#3": "0.01 0.10 0.11", "P#4": "-0.24 0.35 0.35", "P#5": "0.25 0.35 0.36"}, "changes_of_bonds_with_those_moves": {"Si#1–P#4": -1.35, "Si#1–P#5": 1.37}, "direction_of_Si#1's_move": "1° from a ⟨110⟩ direction", "isotopes_in_r²SCAN": [{"change": "³⁰Si in place of ²⁸Si at Si#1", "wavenumber_cm⁻¹": 438, "shift_cm⁻¹": -8.0}], "by_method_with_64_sites_and_one_k_point_cm⁻¹": {"r²SCAN": 448, "HSE06": 461, "PBEsol": 442, "RPBE": 453}, "methods'_range_as_%_of_their_mean": 4.2}, {"r²SCAN_wavenumber_cm⁻¹": 273, "degeneracy": 1, "lies": "in the gap between the host's phonon bands, from 255 to 329 cm⁻¹", "shares_of_its_kinetic_energy": {"P#2": 0.13, "Si#1": 0.11, "Mg#6": 0.1, "Ga#8": 0.1, "Ga#7": 0.1, "P#3": 0.04}, "moves_for_a_longest_of_1": {"Si#1": "0.41 0.61 -0.61", "P#2": "0.96 0.20 -0.21", "P#3": "-0.21 0.34 -0.33", "P#4": "0.23 0.09 -0.27", "P#5": "0.24 0.27 -0.08", "Mg#6": "0.46 -0.62 0.63", "Ga#7": "-0.38 -0.31 -0.30", "Ga#8": "-0.38 0.30 0.32"}, "changes_of_bonds_with_those_moves": {"Si#1–P#2": 0.13}, "isotopes_in_r²SCAN": [{"change": "³⁰Si in place of ²⁸Si at Si#1", "wavenumber_cm⁻¹": 272, "shift_cm⁻¹": -1.0}]}], "modes_above_the_bands_on_the_defect's_other_atoms": [{"r²SCAN_wavenumber_cm⁻¹": 420, "atom_with_the_largest_share": "Mg (35%), 3.9 Å from the nearest light atom, with P at 2.45 Å, P at 2.45 Å, P at 2.45 Å and P at 2.49 Å"}, {"r²SCAN_wavenumber_cm⁻¹": 416, "atom_with_the_largest_share": "Mg (31%), 3.9 Å from the nearest light atom, with P at 2.45 Å, P at 2.45 Å, P at 2.45 Å and P at 2.49 Å"}, {"r²SCAN_wavenumber_cm⁻¹": 408, "atom_with_the_largest_share": "Mg (22%), 3.9 Å from the nearest light atom, with P at 2.45 Å, P at 2.45 Å, P at 2.45 Å and P at 2.49 Å"}], "light_atoms_in_r²SCAN": [{"atom": "Si#1", "neighbours_Å": {"P#2": 2.242, "P#3": 2.277, "P#4": 2.296, "P#5": 2.297}, "principal_axes": [{"axis": "-0.47 -0.62 0.63", "force_constant_eV/Å²": 15.4, "own_wavenumber_cm⁻¹": 387, "quartiles_cm⁻¹": [230, 480, 480]}, {"axis": "-0.88 0.34 -0.32", "force_constant_eV/Å²": 14.1, "own_wavenumber_cm⁻¹": 370, "quartiles_cm⁻¹": [240, 460, 460]}, {"axis": "0.01 0.70 0.71", "force_constant_eV/Å²": 13.5, "own_wavenumber_cm⁻¹": 362, "quartiles_cm⁻¹": [230, 450, 450]}]}], "bonds_by_method_with_64_sites_and_one_k_point_Å": {"mean from Si#1 to P#2, P#3, P#4 and P#5": {"r²SCAN": 2.278, "HSE06": 2.273, "PBEsol": 2.284, "RPBE": 2.274}}, "host_crystal": {"primitive_cell_Å": ["2.7260 -2.7260 0.0000", "-2.7260 0.0000 -2.7260", "2.7260 2.7260 0.0000"], "supercell_matrices": {"64 sites": [[-2, -4, -2], [-2, 0, 2], [-2, 0, -2]]}}, "run_times": ["r²SCAN relaxation, force constants and local modes, in VASP, in the small cell, on a 2×2×2 k-mesh (64 atoms): 4,911 s on 32 vCPUs (AMD EPYC).", "r²SCAN relaxation and displacements, in VASP, in the small cell (64 atoms): 1,025 s on 16 vCPUs (AMD EPYC).", "HSE06 relaxation and displacements, in VASP, in the small cell (64 atoms): 2,416 s on 32 vCPUs (AMD EPYC).", "PBEsol relaxation and displacements, in VASP, in the small cell (64 atoms): 476 s on 16 vCPUs (Intel Xeon).", "RPBE relaxation and displacements, in VASP, in the small cell (64 atoms): 362 s on 16 vCPUs (Intel Xeon).", "r²SCAN single point at another spin, in VASP, in the small cell (64 atoms): 151 s on 16 vCPUs (AMD EPYC)."]}